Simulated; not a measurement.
{"title": "Diffusion of F through PtAl₂, as an interstitial", "series": ["F in intermetallic compounds, between the sites", "Light impurities in PtAl₂, between the sites"], "method": "Plane-wave PAW DFT in VASP 6.6.1, in a neutral periodic cell of the ideal crystal, of fixed size, with no spin–orbit coupling. The supercells have no spin, though PBEsol tested the guest's main structures for a moment. The learned potentials PET-OMat-S 1.0 and PET-MAD-S 1.6 proposed structures and shaped the optimiser's steps, and give none of the values. r²SCAN relaxed them with quicker settings: a coarse 2×2×2 k-mesh, a smearing of 0.2 eV, a cutoff of 400 eV, and softer PAW datasets, some with fewer semicore shells. Those also gave the guest's force constants, by central differences with the host held still. Its final energies are single points at 500 eV, with the recommended or harder datasets, on a 5×5×5 mesh in the coarse mesh's density (Harris's energy), extrapolated from a smearing of 0.1 eV to none. For those each structure was given any symmetry that it had within 0.1 Å, and stretched to those datasets' lattice, which was relaxed at 800 eV. r²SCAN+rVV10, PBEsol and RPBE gave single points at those structures on the coarse mesh, stretched to each one's own lattice (for r²SCAN+rVV10 only to first order, by the pressure), and take r²SCAN's correction for the mesh and its force constants. Each relaxed its own gases and elements.", "search": "Between them the potentials found 17 forms and tried 130 paths. r²SCAN's runs on those that could matter numbered 57 for single points, 4 for relaxations and 13 for searches for saddles. Each new saddle that converged was followed down to its ends. Twenty random cases were searched again, harder and from another seed but with the same potentials. They gave no path that was over 0.02 eV (1%) lower. The guest may push out a host atom that stays near, but the crystal has no other defect. In a real film, grain boundaries are often much faster than the lattice.", "definitions": "A migration barrier is the highest saddle of the lowest path found on which the guest can travel without end in those directions, over its lowest form. Directions are on the conventional cell's three axes. The diffusivity is a lone interstitial's, from harmonic transition-state theory for each hop found, summed over the crystal's network of them. It counts only the guest's own vibrations, and leaves out the host's, tunnelling, recrossing, expansion, melting and changes of phase. The theory fails where a barrier is under a few kT, and an error of 0.1 eV is 0.75 decades at 400 °C. The activation energy and D₀ are those of the tangent to ln D against 1/kT. The permeability is the interstitials' steady flux times a film's thickness, with 1 bar of each named gas on one side and no guest on the other. It assumes a dilute solution, surfaces in equilibrium with the gases, and that no compound of the guest forms, so under a reactive gas it's only a coefficient, to be scaled down to the guest's real activity. A relaxation volume is the defect's swelling of the crystal at a fixed shape: the rise in the cell's pressure times its volume, over the bulk modulus for an even scaling of the perfect crystal. A free crystal's can differ much where the crystal is anisotropic or its atoms shift under pressure, and a small one even in sign. The strain energy is roughly what the even swelling would release, and hasn't been taken off.", "known_errors": "We found no sound measurement for this sort of guest and host, so these values are unchecked. In tests, a still finer mesh moved barriers by up to 0.04 eV (3%) in eight cases, harder datasets at 600 eV by up to 0.01 eV (1%) in six, and a self-consistent density by as much in five. The fine mesh's own correction can be 0.2 eV (about 10%), so the path that the coarse one chose may not be quite the lowest. The cell's size wasn't tested. Relaxation volumes come from the coarse mesh, and were up to 12% off for five interstitials, and probably about 20% for copper's vacancy, though one doubtful test gave 50%. A hop that seemed to lie well under the highest had only one single point, which can miss its top.", "doubts": ["Some of these results are doubtful; see the notes after them."], "host": {"name": "PtAl₂", "structure": "fluorite", "space_group": "Fm-3m (225)", "r²SCAN lattice constants, Å": [5.902, 5.902, 5.902], "r²SCAN bulk modulus, under a uniform stretch with no relaxation, GPa": 143, "supercell": "96 sites, about 12 Å or more from their images", "formation energy, eV per atom": {"r²SCAN": -0.98, "r²SCAN+rVV10": -0.95, "PBEsol": -0.87, "RPBE": -0.89}, "r²SCAN mean Bader charges, e": {"Pt": -3.83, "Al": 1.91}}, "traps": "In r²SCAN, the Al vacancy binds this guest by 0.38 eV. That vacancy isn't a plain one: with the guest a host atom takes another element's site. In r²SCAN, the Pt vacancy binds this guest by 1.80 eV. Such traps lower the effective diffusivity, but not the steady permeation by interstitials.", "values": {"migration barrier in all three dimensions, eV": {"static": {"r²SCAN": 0.89, "r²SCAN+rVV10": 0.85, "PBEsol": 0.66, "RPBE": 0.64}, "with zero-point energies": {"r²SCAN": 0.88, "r²SCAN+rVV10": 0.83, "PBEsol": 0.65, "RPBE": 0.62}}, "agreement": "r²SCAN, r²SCAN+rVV10, PBEsol and RPBE put the lowest static barrier from 0.64 to 0.89 eV, a spread of 28% of r²SCAN's value.", "diffusivity": {"log₁₀ D, with D in m²/s": {"100 °C": {"r²SCAN": -19.5, "r²SCAN+rVV10": -18.9, "PBEsol": -16.3, "RPBE": -16.0}, "400 °C": {"r²SCAN": -14.1, "r²SCAN+rVV10": -13.8, "PBEsol": -12.4, "RPBE": -12.2}, "800 °C": {"r²SCAN": -11.6, "r²SCAN+rVV10": -11.4, "PBEsol": -10.5, "RPBE": -10.4}}, "activation energy at 400 °C, eV": {"r²SCAN": 0.89, "r²SCAN+rVV10": 0.85, "PBEsol": 0.66, "RPBE": 0.64}, "log₁₀ D₀ at 400 °C, with D₀ in m²/s": {"r²SCAN": -7.4, "r²SCAN+rVV10": -7.4, "PBEsol": -7.4, "RPBE": -7.4}}, "log₁₀ of the permeability, in atoms m⁻¹ s⁻¹": {"under F₂": {"100 °C": {"r²SCAN": 38.4, "r²SCAN+rVV10": 39.7, "PBEsol": 38.7, "RPBE": 34.2}, "400 °C": {"r²SCAN": 29.5, "r²SCAN+rVV10": 30.2, "PBEsol": 29.6, "RPBE": 27.1}, "800 °C": {"r²SCAN": 25.4, "r²SCAN+rVV10": 25.8, "PBEsol": 25.5, "RPBE": 23.9}}, "under HF and H₂": {"100 °C": {"r²SCAN": 1.0, "r²SCAN+rVV10": 2.3, "PBEsol": 1.6, "RPBE": -1.5}, "400 °C": {"r²SCAN": 8.6, "r²SCAN+rVV10": 9.3, "PBEsol": 8.9, "RPBE": 7.2}, "800 °C": {"r²SCAN": 12.2, "r²SCAN+rVV10": 12.6, "PBEsol": 12.4, "RPBE": 11.3}}}}, "the lowest form, in r²SCAN": {"form": "The guest lies 1.15 Å from the nearest site, which is one of Pt. Site with no atom of its own within 0.7 Å: Pt (1.2 Å from the guest). An atom of Pt (3.7 Å from the guest) lies off the sites, or shares one.", "guest's nearest atoms' distances, Å": {"Al": [1.88, 1.88]}, "guest's Bader charge, e": -1.0, "guest's Bader volume, Å³": 14.2, "quanta of the guest's vibrations, meV": [20, 37, 39], "relaxation volume, Å³": 11.5, "strain energy of the fixed cell, eV": 0.04, "atoms around the guest (x y z from it, Å)": "Al -0.81 0.77 1.51; Al -0.81 0.77 -1.51; Al 2.43 0.80 1.63; Al 2.43 0.80 -1.63; Al -0.83 -2.44 1.62; Al -0.83 -2.44 -1.62; Pt -2.24 2.20 0.00; Pt 0.77 2.10 -2.92"}, "the highest saddle for travel in all three dimensions, in r²SCAN": {"on a hop in which": "the guest moves 1.85 Å", "form": "The guest lies 1.86 Å from the nearest site, which is one of Al.", "guest's nearest atoms' distances, Å": {"Al": [1.85, 2.37, 2.37]}, "guest's Bader charge, e": -0.95, "guest's Bader volume, Å³": 10.3, "quanta of the guest's vibrations across the path, meV": [22, 41], "relaxation volume, Å³": 6.1, "strain energy of the fixed cell, eV": 0.01, "atoms around the guest (x y z from it, Å)": "Al -1.14 1.14 0.91; Al 1.85 1.14 0.96; Al -1.14 -1.85 0.96; Al -1.15 1.15 -2.04; Pt 0.39 -0.39 2.60; Al 1.85 -1.85 0.99; Pt -2.73 -0.36 -0.55; Pt 0.36 2.73 -0.55; Al 1.82 1.15 -2.00; Al -1.15 -1.82 -2.00; Al 1.80 -1.80 -1.98; Pt 3.30 -0.34 -0.51; Pt 0.34 -3.30 -0.51"}, "path": {"about": "These hops can be repeated without end, with any steps between forms that differ by under 0.35 Å, which are taken to have no barrier and aren't listed. Energies here are r²SCAN's with the quicker settings, which can be 0.1 eV or more off, over form A, which is the lowest. A form with no energy wasn't fully relaxed in DFT, and its shape may be a learned potential's. A is in none of these hops, so the barrier includes their forms' height over it, and reaching them from A may cost more.", "forms": {"A": {"energy, eV": 0.0, "form": "The guest lies 1.15 Å from the nearest site, which is one of Pt. Site with no atom of its own within 0.7 Å: Pt (1.2 Å from the guest). An atom of Pt (3.7 Å from the guest) lies off the sites, or shares one.", "guest's nearest atoms' distances, Å": {"Al": [1.88, 1.88]}}, "B": {"energy, eV": 0.62, "form": "The guest lies 1.49 Å from the nearest site, which is one of Al.", "guest's nearest atoms' distances, Å": {"Al": [1.81, 1.81], "Pt": [2.32]}}, "C": {"energy, eV": null, "form": "The guest lies 1.55 Å from the nearest site, which is one of Al.", "guest's nearest atoms' distances, Å": {"Al": [1.83, 1.83], "Pt": [2.37]}}}, "hops": [{"from": "B", "to": "C", "top, eV": null, "note": "No saddle was shown to join these forms. The path is a learned potential's or a straight one, which DFT checked only by single points."}, {"from": "C", "to": "C", "top, eV": null, "note": "No saddle was shown to join these forms. The path is a learned potential's or a straight one, which DFT checked only by single points."}, {"from": "C", "to": "B", "top, eV": null, "note": "No saddle was shown to join these forms. The path is a learned potential's or a straight one, which DFT checked only by single points."}, {"from": "B", "to": "B", "in which": "the guest moves 1.85 Å", "top, eV": 0.98}]}, "notes_on_the_results": {"doubts": ["In the lowest interstitial at least one of the host's atoms has left its own site, which may take a high barrier. The values assume that such an atom stays near, though it may go off altogether and leave the guest with a vacancy. By the quicker settings, the guest in the undisturbed crystal lies about 0.6 eV higher, and would have a higher solution energy, a stronger binding to vacancies and perhaps a lower barrier, by up to that much.", "A hop on the path lies only a little under the highest by a single point, and its saddle wasn't converged, so that barrier might be higher."]}, "run_times": ["a perfect crystal, relaxed in r²SCAN in VASP, 4 runs (1 to 3 atoms): 50 to 246 s each on 32 vCPUs (AMD EPYC).", "a perfect crystal, relaxed in PBEsol in VASP, 3 runs (1 to 3 atoms): 27 to 56 s each on 32 vCPUs (AMD EPYC).", "a perfect crystal, relaxed in RPBE in VASP, 3 runs (1 to 3 atoms): 27 to 145 s each on 32 vCPUs (AMD EPYC).", "a perfect crystal, relaxed in r²SCAN+rVV10 in VASP, 3 runs (1 to 3 atoms): 52 to 120 s each on 32 vCPUs (AMD EPYC).", "a reference gas, relaxed in r²SCAN in VASP, with its vibrations, 3 runs (2 atoms): 197 to 355 s each on 16 vCPUs (AMD EPYC, Intel Xeon).", "a reference gas, relaxed in PBEsol in VASP, with its vibrations, 3 runs (2 atoms): 142 to 195 s each on 16 vCPUs (AMD EPYC, Intel Xeon).", "a reference gas, relaxed in RPBE in VASP, with its vibrations, 3 runs (2 atoms): 90 to 153 s each on 16 vCPUs (AMD EPYC).", "a reference gas, relaxed in r²SCAN+rVV10 in VASP, with its vibrations, 3 runs (2 atoms): 550 to 829 s each on 16 vCPUs (AMD EPYC).", "single points in r²SCAN and r²SCAN+rVV10 in VASP, with Bader charges by critic2, and r²SCAN's levels on the fine mesh, 3 runs (96 to 97 atoms): 2,039 to 2,669 s each on 32 vCPUs (AMD EPYC, Intel Xeon).", "a PBEsol single point in VASP, on the coarse mesh, 3 runs (96 to 97 atoms): 316 to 428 s each on 16 vCPUs (AMD EPYC).", "a RPBE single point in VASP, on the coarse mesh, 3 runs (96 to 97 atoms): 304 to 511 s each on 16 vCPUs (AMD EPYC, Intel Xeon).", "a search for forms and paths with the learned potential PET-OMat-S 1.0, which only proposes structures (97 atoms): 1,070 s on 8 vCPUs (AMD EPYC).", "a search for forms and paths with the learned potential PET-MAD-S 1.6, which only proposes structures (97 atoms): 659 s on 8 vCPUs (AMD EPYC).", "the choice of the next runs, with any further paths from the learned potential PET-OMat-S 1.0, 20 runs: 2 to 97 s each on 4 vCPUs (AMD EPYC, Intel Xeon).", "a r²SCAN single point in VASP, to screen a proposed structure, 57 runs (97 atoms): 175 to 557 s each on 16 vCPUs (AMD EPYC, Intel Xeon).", "a r²SCAN relaxation in VASP, with the guest's force constants, 4 runs (97 atoms): 950 to 4,087 s each on 32 vCPUs (AMD EPYC).", "a r²SCAN search for a saddle in VASP, with the guest's force constants and a descent to its ends, 7 runs (97 atoms): 831 to 4,264 s each on 32 vCPUs (AMD EPYC, Intel Xeon).", "a r²SCAN search for a saddle in VASP, from an elastic band, with the guest's force constants and a descent to its ends, 6 runs (97 atoms): 1,880 to 5,998 s each on 32 vCPUs (AMD EPYC, Intel Xeon).", "PBEsol single points in VASP, with and without spin, 2 runs (97 atoms): 934 to 1,178 s each on 16 vCPUs (AMD EPYC)."]}